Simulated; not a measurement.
{"material": "I-4 Ni₃P(110) on P4/nmm Bi₂OS₂(001)", "family": "metals on semiconductors and insulators", "design": {"substrate": "Bi2OS2", "film": "Ni3P", "fit": 1}, "method": "One abrupt interface between two stoichiometric slabs in vacuum, at 0 K, with the film strained to the substrate. Indices are on the axes of each space group's standard setting. Each crystal was relaxed beforehand in r²SCAN+rVV10 in VASP. The learned potential PET-MAD ranked its faces and endings, and with D3 chose the arrangement, and but for magnetic metals and some other magnets set the film's thinning and inner displacements and each slab's far face, which DFT holds as they are. r²SCAN+rVV10 in our DFT code (PAW, 480 eV, dipole correction) relaxed up to 6 Å on each side of the interface, and the same atoms of each slab alone, for up to three pairs of endings. The values are those of the pair with the highest work of separation less the cost of its two cuts, which is the potential's. Band edges are those of the unstrained bulk crystals in HSE06, plus any spin–orbit shift, lined up by the atoms' potentials in each slab's middle, and followed to the interface along any field there. The spin–orbit shifts of Bi₂OS₂ are HSE06's own, on that build. They're how far the whole zone's edges move, against the mean potential, when the coupling is turned on.", "check_against_measurements": {"summary": "The barriers were compared with published measurements on 249 pairs, whatever face was measured and with a pair's two barriers related by its measured gap, and were 0.45 eV off for electrons and 0.53 for holes (root mean square), with the largest misses on wide gaps. Their differences between two substrates under one metal beat predicting none, though for electrons only narrowly without the gaps of over 5 eV, but those between two metals on one substrate didn't: they were 0.44 eV off against 0.38, though 70% of those measured at 0.2 eV or more had the right sign. The works were compared with those of 62 pairs, mostly from liquid drops on ceramics or glass and then raised by 28% (the median by which the solid metals' calculated surface energies exceed their liquids' measured surface tensions), and were 0.76 J/m² too high on average, most of all on nitrides, SiC and diamond, and their differences were worse than predicting none (1.04 against 0.54 J/m²). The dipole is unchecked. Where two metals' barriers were calculated to differ by 0.65 eV or more, the measured difference was typically a third of that, so a ranking of metals is the calculation's, and may not hold in real contacts. The 25 electron barriers that were calculated at 0.6 eV or less, with 1.5 eV or more for holes, were 0.5 eV too low on average. About a fifth of the library was added after this comparison: most of its magnets, ordered alloys and semimetals, every crystal of over 24 atoms, and those with Pr, Nd or a noble gas. Eleven electron barriers with those metals, seven of them Cr's, were then 0.77 eV off, or 0.43 without Cr on BN, which was 2.2 eV too low. Three more were stopped unfinished.", "properties": {"electron barrier": {"bar": "missed, with an error in a change of substrate of 0.63 eV, against a bar of 0.40 and 1.31 for predicting no change", "least_change_taken_as_resolved": "0.65 eV"}, "hole barrier": {"bar": "missed, with an error in a change of substrate of 0.80 eV, against a bar of 0.40 and 1.71 for predicting no change", "least_change_taken_as_resolved": "0.8 eV"}}, "failed": {"a barrier's change between two metals on one substrate": "an error of 0.44 eV, against a bar of 0.40 and 0.38 for predicting no change", "work of separation": "an error in a change of 1.04 J/m², against a bar of 0.45 and 0.54 for predicting no change"}}, "known_limit": "Against measurements of liquid metals on crystals with a gap, this method's works of separation did worse than predicting no change. They are those of ideal, clean faces, and can be many times the measured ones, above all on diamond, SiC and nitrides.", "warnings": ["Nothing tests how far the two crystals would react in time, or whether this interface could be grown. Other faces, endings or oxygen contents can give very different values."], "caution": "Some of these results are doubtful; see the notes after them.", "substrate": {"formula": "Bi2OS2", "space_group": "P4/nmm", "lattice_lengths_A": [3.951, 3.951, 13.92], "face": "(001)", "cells_in_the_ending": 1, "outer_planes_before_relaxing": "S, Bi at 0.4 Å, S at 2.9 Å", "on_the_relaxed_bare_face": "each element's outermost atom lies at a depth of 0.0 Å for S, 0.3 Å for Bi and 5.4 Å for O", "hse06_gap_eV": 0.66, "r2scan_rvv10_gap_without_spin_orbit_coupling_eV": 1.16, "spin_orbit_coupling_included": true, "bare_ionisation_energy_eV": 5.43, "bare_electron_affinity_eV": 4.76}, "film": {"formula": "Ni3P", "space_group": "I-4", "lattice_lengths_A": [8.844, 8.844, 4.317], "face": "(110)", "cells_in_the_ending": 1, "outer_planes_before_relaxing": "Ni₂, NiP at 0.4 Å, P at 1.0 Å, Ni at 1.3 Å", "on_the_relaxed_bare_face": "each element's outermost atom lies at a depth of 0.0 Å for Ni and 0.1 Å for P", "note": "The lattice lengths are the unstrained crystal's, and the bare levels the strained film's.", "bare_work_function_eV": 4.88}, "fit": "3 cells of Ni₃P(110) on 5 of Bi₂OS₂(001), with [1-1-3] along [120], in 78.0 Å² and 196 atoms; the film is strained by −0.1% and −3.5% in the plane and +2.4% along its normal", "values": {"electron_barrier_eV": null, "hole_barrier_eV": null, "work_of_separation_J_per_m2": 1.12, "shortest_distance_across_A": 2.21, "interface_dipole_eV": null}, "standard_errors": {"electron_barrier_eV": null, "hole_barrier_eV": null, "interface_dipole_eV": null}, "definitions": {"electron_barrier_eV": "The substrate's conduction edge less the Fermi level.", "hole_barrier_eV": "The Fermi level less the substrate's valence edge.", "work_of_separation_J_per_m2": "The energy to part the interface into two relaxed slabs, with the film still strained.", "shortest_distance_across_A": "The shortest distance between an atom of the substrate and one of the film.", "interface_dipole_eV": "How far joining raises the film's levels against the substrate's, from where a common vacuum level puts them.", "standard_errors": "Rough allowances for tied endings, a field in a slab, charge in r²SCAN's bands or a semimetal's gap on the k-mesh. They aren't statistical, and leave out the method's own error."}, "search": ["the learned potential PET-MAD, with D3's dispersion, relaxed 32 placings, and has a work of separation of 1.21 J/m² for this one", "Bi₂OS₂ ends, before relaxing and in one cell of its face, in S, Bi at 0.4 Å, S at 2.9 Å", "Ni₃P ends, before relaxing and in one cell of its face, in Ni₂, NiP at 0.4 Å, P at 1.0 Å, Ni at 1.3 Å"], "other_endings": [], "bonding": "shortest distance across 2.21 Å (Ni–S, the film's atom first); contacts within 1.17 times their covalent radii and 0.7 Å of both atoms' shortest: Ni–S 9.0 per nm² at 2.21–2.40 Å, Ni–Bi 2.6 per nm² at 2.95–3.08 Å", "structure": {"cell_A": [[3.951, 7.902, 0.0], [-7.902, 3.951, 0.0], [0.0, 0.0, 51.84]], "symbols": "S Bi S Bi O O Bi S Bi S S Bi S Bi O O Bi S Bi S S Bi S Bi O O Bi S Bi S S Bi S Bi O O Bi S Bi S S Bi S Bi O O Bi S Bi S S Bi S Bi O O Bi S Bi S S Bi S Bi O O Bi S Bi S S Bi S Bi O O Bi S Bi S S Bi S Bi O O Bi S Bi S S Bi S Bi O O Bi S Bi S Ni Ni P Ni P Ni Ni Ni Ni Ni Ni P Ni P Ni Ni Ni Ni P Ni P Ni Ni Ni Ni Ni Ni P Ni P Ni Ni Ni Ni P Ni P Ni Ni Ni Ni Ni Ni P Ni P Ni Ni Ni Ni P Ni P Ni Ni Ni Ni Ni Ni P Ni P Ni Ni Ni Ni P Ni P Ni Ni Ni Ni Ni Ni P Ni P Ni Ni Ni Ni P Ni P Ni Ni Ni Ni Ni Ni P Ni P Ni Ni", "substrate_atoms": 100, "positions_from_the_learned_potential_A": [[-3.95, 5.93, 6.78], [-1.98, 3.95, 7.12], [-1.97, 3.95, 9.61], [-3.95, 5.93, 10.94], [-3.95, 3.95, 12.2], [-1.98, 5.93, 12.2], [-1.98, 3.95, 13.45], [-3.95, 5.93, 14.8], [-3.95, 5.93, 17.31], [-1.98, 3.95, 17.67], [-3.95, 5.93, 20.65], [-1.98, 3.95, 21.01], [-1.98, 3.95, 23.51], [-3.95, 5.93, 24.86], [-3.95, 3.95, 26.12], [-1.98, 5.93, 26.12], [-1.98, 3.95, 27.37], [-3.95, 5.92, 28.77], [-4.01, 5.97, 31.3], [-2.22, 4.12, 32.06], [-3.95, 9.88, 6.78], [-1.98, 7.9, 7.12], [-1.97, 7.9, 9.61], [-3.95, 9.88, 10.94], [-3.95, 7.9, 12.2], [-1.98, 9.88, 12.2], [-1.98, 7.9, 13.45], [-3.95, 9.88, 14.8], [-3.95, 9.88, 17.31], [-1.98, 7.9, 17.67], [-3.95, 9.88, 20.65], [-1.98, 7.9, 21.01], [-1.98, 7.9, 23.51], [-3.95, 9.88, 24.86], [-3.95, 7.9, 26.12], [-1.98, 9.88, 26.12], [-1.98, 7.9, 27.37], [-3.96, 9.82, 28.85], [-3.97, 9.84, 31.4], [-1.83, 7.87, 31.57], [0.0, 1.98, 6.78], [-5.93, 3.95, 7.12], [-5.93, 3.95, 9.61], [0.0, 1.98, 10.94], [0.0, 0.0, 12.2], [-5.93, 5.93, 12.2], [-5.93, 3.95, 13.45], [0.0, 1.98, 14.8], [0.0, 1.98, 17.31], [-5.93, 3.95, 17.67], [0.0, 1.98, 20.65], [-5.93, 3.95, 21.01], [-5.93, 3.95, 23.51], [0.0, 1.98, 24.86], [0.0, 0.0, 26.12], [-5.93, 5.93, 26.12], [-5.93, 3.95, 27.37], [-0.03, 2.02, 28.82], [-0.12, 1.98, 31.4], [-6.0, 3.96, 31.58], [0.0, 5.93, 6.78], [1.97, 3.95, 7.12], [1.98, 3.95, 9.61], [-0.0, 5.93, 10.94], [0.0, 3.95, 12.2], [1.98, 5.93, 12.2], [1.98, 3.95, 13.45], [-0.0, 5.93, 14.8], [-0.0, 5.93, 17.31], [1.98, 3.95, 17.67], [-0.0, 5.93, 20.65], [1.98, 3.95, 21.01], [1.98, 3.95, 23.51], [-0.0, 5.93, 24.86], [0.0, 3.95, 26.12], [1.98, 5.93, 26.12], [1.98, 3.95, 27.37], [0.02, 5.93, 28.62], [-0.03, 5.91, 31.1], [1.87, 3.95, 31.96], [-3.95, 1.98, 6.78], [1.97, 7.9, 7.12], [1.98, 7.9, 9.61], [-3.95, 1.98, 10.94], [0.0, 7.9, 12.2], [-1.98, 1.98, 12.2], [1.98, 7.9, 13.45], [-3.95, 1.98, 14.8], [-3.95, 1.98, 17.31], [1.98, 7.9, 17.67], [-3.95, 1.98, 20.65], [1.98, 7.9, 21.01], [1.98, 7.9, 23.51], [-3.95, 1.98, 24.86], [0.0, 7.9, 26.12], [-1.98, 1.98, 26.12], [1.98, 7.9, 27.37], [-3.94, 1.99, 28.68], [-0.02, 9.89, 31.18], [1.91, 7.81, 31.67], [-2.63, 6.93, 45.06], [-4.63, 5.27, 45.04], [-2.59, 4.73, 44.88], [0.76, 1.55, 44.75], [0.64, 3.69, 44.4], [-5.18, 7.19, 43.9], [-2.75, 8.04, 42.93], [-3.32, 5.68, 42.91], [-5.56, 4.96, 42.56], [0.49, 2.58, 42.42], [-4.89, 7.33, 41.54], [-2.18, 5.07, 41.19], [-2.42, 7.17, 40.57], [1.09, 3.81, 40.65], [-4.14, 5.46, 40.24], [-6.74, 5.58, 40.2], [-2.09, 4.96, 38.87], [-5.39, 7.23, 38.89], [-3.33, 6.73, 38.42], [0.11, 3.66, 38.52], [-6.74, 5.73, 37.92], [-4.61, 5.23, 37.54], [-2.1, 6.11, 36.62], [-3.97, 7.72, 36.54], [-6.2, 7.0, 36.26], [-6.73, 4.52, 36.12], [-4.18, 5.35, 35.16], [-2.87, 7.04, 34.74], [-1.67, 5.18, 34.11], [-6.15, 5.82, 34.44], [-4.84, 7.43, 33.86], [0.55, 3.7, 33.88], [-1.31, 2.97, 45.06], [0.63, 9.22, 45.04], [-1.27, 0.78, 44.88], [-1.87, 9.45, 44.75], [-5.94, 3.69, 44.4], [-3.86, 3.24, 43.9], [-1.44, 4.09, 42.93], [-2.01, 1.73, 42.91], [-0.29, 8.91, 42.56], [-2.15, 10.48, 42.42], [-3.57, 3.37, 41.54], [-0.86, 1.12, 41.19], [-1.1, 3.22, 40.57], [-5.5, 3.81, 40.65], [-2.82, 1.5, 40.24], [-1.47, 9.53, 40.2], [-0.78, 0.98, 38.9], [-4.08, 3.28, 38.88], [-2.02, 2.78, 38.47], [-6.49, 3.63, 38.52], [-1.48, 9.7, 37.87], [0.65, 9.19, 37.57], [-0.77, 2.15, 36.73], [-2.64, 3.76, 36.58], [-4.85, 3.03, 36.16], [-1.46, 8.49, 36.06], [1.08, 9.33, 35.22], [-1.44, 3.08, 34.86], [-0.34, 1.3, 34.27], [-0.87, 9.78, 34.32], [-3.39, 3.44, 33.9], [-6.09, 3.7, 33.83], [-3.94, 10.88, 45.06], [1.95, 5.27, 45.04], [-3.91, 8.68, 44.88], [-0.55, 5.5, 44.75], [-0.68, 7.65, 44.4], [1.4, 7.19, 43.9], [-0.12, 0.14, 42.93], [-4.64, 9.64, 42.91], [1.02, 4.96, 42.56], [-0.83, 6.53, 42.42], [1.69, 7.33, 41.54], [-3.49, 9.02, 41.19], [-3.74, 11.13, 40.57], [-0.23, 7.76, 40.65], [2.44, 5.46, 40.24], [-0.16, 5.58, 40.2], [-3.41, 8.9, 38.88], [1.18, 7.23, 38.89], [3.25, 6.72, 38.44], [-1.23, 7.59, 38.49], [-0.16, 5.75, 37.88], [1.96, 5.24, 37.55], [-3.41, 10.06, 36.67], [2.62, 7.71, 36.55], [0.4, 7.01, 36.19], [-0.17, 4.57, 36.07], [2.36, 5.4, 35.18], [-4.16, 11.0, 34.75], [-3.03, 9.22, 34.25], [0.38, 5.9, 34.34], [1.75, 7.49, 33.85], [-0.99, 7.65, 33.74]], "relaxed_positions_A": [[-3.95, 5.93, 6.78], [-1.98, 3.95, 7.12], [-1.97, 3.95, 9.61], [-3.95, 5.93, 10.94], [-3.95, 3.95, 12.2], [-1.98, 5.93, 12.2], [-1.98, 3.95, 13.45], [-3.95, 5.93, 14.8], [-3.95, 5.93, 17.31], [-1.98, 3.95, 17.67], [-3.95, 5.93, 20.65], [-1.98, 3.95, 21.01], [-1.98, 3.95, 23.51], [-3.95, 5.93, 24.86], [-3.95, 3.95, 26.12], [-1.98, 5.93, 26.12], [-1.98, 3.95, 27.37], [-3.93, 5.91, 28.78], [-4.02, 5.96, 31.31], [-2.26, 4.11, 32.09], [-3.95, 9.88, 6.78], [-1.98, 7.9, 7.12], [-1.97, 7.9, 9.61], [-3.95, 9.88, 10.94], [-3.95, 7.9, 12.2], [-1.98, 9.88, 12.2], [-1.98, 7.9, 13.45], [-3.95, 9.88, 14.8], [-3.95, 9.88, 17.31], [-1.98, 7.9, 17.67], [-3.95, 9.88, 20.65], [-1.98, 7.9, 21.01], [-1.98, 7.9, 23.51], [-3.95, 9.88, 24.86], [-3.95, 7.9, 26.12], [-1.98, 9.88, 26.12], [-1.98, 7.9, 27.37], [-3.98, 9.82, 28.85], [-3.96, 9.82, 31.41], [-1.84, 7.86, 31.53], [0.0, 1.98, 6.78], [-5.93, 3.95, 7.12], [-5.93, 3.95, 9.61], [0.0, 1.98, 10.94], [0.0, 0.0, 12.2], [-5.93, 5.93, 12.2], [-5.93, 3.95, 13.45], [0.0, 1.98, 14.8], [0.0, 1.98, 17.31], [-5.93, 3.95, 17.67], [0.0, 1.98, 20.65], [-5.93, 3.95, 21.01], [-5.93, 3.95, 23.51], [0.0, 1.98, 24.86], [0.0, 0.0, 26.12], [-5.93, 5.93, 26.12], [-5.93, 3.95, 27.37], [-0.04, 2.02, 28.8], [-0.13, 1.96, 31.39], [-6.04, 3.96, 31.56], [0.0, 5.93, 6.78], [1.97, 3.95, 7.12], [1.98, 3.95, 9.61], [0.0, 5.93, 10.94], [0.0, 3.95, 12.2], [1.98, 5.93, 12.2], [1.98, 3.95, 13.45], [0.0, 5.93, 14.8], [0.0, 5.93, 17.31], [1.98, 3.95, 17.67], [0.0, 5.93, 20.65], [1.98, 3.95, 21.01], [1.98, 3.95, 23.51], [0.0, 5.93, 24.86], [0.0, 3.95, 26.12], [1.98, 5.93, 26.12], [1.98, 3.95, 27.37], [0.03, 5.92, 28.61], [-0.05, 5.87, 31.09], [1.85, 3.93, 31.98], [-3.95, 1.98, 6.78], [1.97, 7.9, 7.12], [1.98, 7.9, 9.61], [-3.95, 1.98, 10.94], [0.0, 7.9, 12.2], [-1.98, 1.98, 12.2], [1.98, 7.9, 13.45], [-3.95, 1.98, 14.8], [-3.95, 1.98, 17.31], [1.98, 7.9, 17.67], [-3.95, 1.98, 20.65], [1.98, 7.9, 21.01], [1.98, 7.9, 23.51], [-3.95, 1.98, 24.86], [0.0, 7.9, 26.12], [-1.98, 1.98, 26.12], [1.98, 7.9, 27.37], [-3.94, 1.98, 28.67], [-0.01, 9.89, 31.17], [1.89, 7.79, 31.7], [-2.64, 6.93, 45.1], [-4.65, 5.27, 45.08], [-2.6, 4.74, 44.92], [0.75, 1.56, 44.79], [0.63, 3.7, 44.44], [-5.19, 7.2, 43.94], [-2.77, 8.05, 42.97], [-3.34, 5.69, 42.95], [-5.57, 4.96, 42.6], [0.47, 2.58, 42.46], [-4.9, 7.33, 41.58], [-2.19, 5.08, 41.23], [-2.43, 7.18, 40.61], [1.08, 3.82, 40.69], [-4.15, 5.46, 40.28], [-6.76, 5.59, 40.24], [-2.1, 4.97, 38.9], [-5.4, 7.23, 38.92], [-3.34, 6.74, 38.44], [0.1, 3.66, 38.54], [-6.74, 5.73, 37.95], [-4.61, 5.23, 37.57], [-2.11, 6.12, 36.65], [-3.98, 7.72, 36.55], [-6.21, 7.0, 36.29], [-6.73, 4.53, 36.13], [-4.17, 5.37, 35.19], [-2.85, 7.04, 34.74], [-1.67, 5.19, 34.15], [-6.14, 5.83, 34.45], [-4.83, 7.44, 33.9], [0.58, 3.73, 33.94], [-1.32, 2.98, 45.1], [0.62, 9.23, 45.08], [-1.29, 0.79, 44.92], [-1.88, 9.46, 44.79], [-5.96, 3.7, 44.44], [-3.88, 3.25, 43.94], [-1.45, 4.1, 42.97], [-2.02, 1.74, 42.95], [-0.31, 8.91, 42.6], [-2.16, 10.49, 42.46], [-3.59, 3.38, 41.58], [-0.87, 1.13, 41.23], [-1.11, 3.23, 40.61], [-5.51, 3.82, 40.69], [-2.84, 1.51, 40.28], [-1.49, 9.54, 40.24], [-0.79, 0.98, 38.92], [-4.09, 3.28, 38.91], [-2.02, 2.79, 38.49], [-6.49, 3.62, 38.55], [-1.47, 9.7, 37.89], [0.65, 9.19, 37.59], [-0.77, 2.16, 36.74], [-2.64, 3.77, 36.59], [-4.86, 3.04, 36.18], [-1.45, 8.5, 36.07], [1.08, 9.35, 35.24], [-1.43, 3.09, 34.86], [-0.34, 1.32, 34.27], [-0.89, 9.8, 34.3], [-3.39, 3.46, 33.94], [-6.11, 3.72, 33.83], [-3.96, 10.88, 45.1], [1.94, 5.27, 45.08], [-3.92, 8.69, 44.92], [-0.57, 5.51, 44.79], [-0.69, 7.65, 44.44], [1.39, 7.2, 43.94], [-0.13, 0.15, 42.97], [-4.65, 9.64, 42.95], [1.01, 4.96, 42.6], [-0.84, 6.53, 42.46], [1.68, 7.33, 41.58], [-3.51, 9.03, 41.23], [-3.75, 11.13, 40.61], [-0.24, 7.77, 40.69], [2.43, 5.46, 40.28], [-0.17, 5.59, 40.24], [-3.42, 8.9, 38.9], [1.18, 7.23, 38.92], [3.25, 6.73, 38.45], [-1.23, 7.6, 38.52], [-0.16, 5.76, 37.91], [1.97, 5.24, 37.56], [-3.42, 10.07, 36.68], [2.62, 7.72, 36.55], [0.4, 7.02, 36.22], [-0.17, 4.59, 36.09], [2.36, 5.41, 35.19], [-4.16, 11.02, 34.75], [-3.04, 9.22, 34.28], [0.37, 5.93, 34.34], [1.76, 7.51, 33.89], [-1.0, 7.67, 33.74]], "largest_force_eV_per_A": 0.014}, "notes_on_the_results": {"warnings": ["The comparison with measurements had no search of the whole zone, and took every spin–orbit shift from r²SCAN, so it doesn't test how the edges of Bi₂OS₂ are found here."], "why_null": "Values of electron_barrier_eV, hole_barrier_eV and interface_dipole_eV that aren't known to be sound are left out."}, "run_times": ["structure search with the learned potential PET-MAD and D3 (196 atoms): 346 s on 16 vCPUs (AMD EPYC).", "r²SCAN+rVV10 potentials and edges of a bulk crystal in our DFT code (10 atoms): 5 s on 16 vCPUs (AMD EPYC).", "HSE06 band edges of a bulk crystal in our DFT code (10 atoms): 9 s on 16 vCPUs (AMD EPYC).", "r²SCAN+rVV10 relaxation of a slab in our DFT code, 3 runs (96 to 196 atoms): 44 to 562 s each on 16 vCPUs (AMD EPYC).", "r²SCAN+rVV10 single point of a slab in our DFT code (196 atoms): 317 s on 60 vCPUs (AMD EPYC).", "r²SCAN+rVV10 single point of a slab in our DFT code, 2 runs (96 to 100 atoms): 97 to 159 s each on 16 vCPUs (AMD EPYC, Intel Xeon).", "HSE06 band edges of Bi₂OS₂, at listed points and over the zone, in our DFT code (10 atoms): 23 s on 16 vCPUs (Intel Xeon).", "HSE06 band edges of Bi₂OS₂ over the zone, without and with spin–orbit coupling, each started from r²SCAN, in our DFT code (10 atoms): 63 s on 16 vCPUs (Intel Xeon)."]}